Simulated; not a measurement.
{"series": "Thermal ALD from CoCp(CO)2 and SiH4", "what_changes": "the film or its face", "about": "These values are gathered from the members' own records, and the series may have further members that aren't given here. A pair of members is compared in the methods that have both. The methods disagree on it if two put it in opposite orders, each by more than any stated margin, and it's otherwise too close to tell if one is within that margin. Signs are counted likewise. A percentage is null where the mean size is within the margin. Agreement between methods doesn't show that they're right.", "quantities": [{"quantity": "the lowest temperature at which the precursor by itself goes on depositing its metal, or a carbide, nitride, oxide or phosphide of it, in K", "methods_and_checks": ["Our own mean-field simulations of thermal ALD on one face of the film, every 25 °C from 50 to 650 °C, with rate constants from plane-wave DFT: rev-vdW-DF2's structures and vibrations, and each functional's single points. Doses are 10 Pa of the precursor for 2 s and 100 Pa of each co-reactant for 10 s. optB88-vdW is close kin to rev-vdW-DF2, and RPBE has no dispersion, which can give a molecule a false barrier to landing. The model has only the film's own surface and buries free carbon only where a quantity says so, so it can miss the decomposition that ends a real window. It assumes that by-products never return, so that an uphill cycle can run, that a dose of Si or B limits itself, and that just one layer of a compound film can react in a cycle, and mixes freely. It also assumes that H and a co-reactant's own species don't crowd the precursor's, though in DFT's layers they do. Many windows rest on that, so a note gives rev-vdW-DF2's value with shared crowding where it differs. Each cycle has its own list of steps, whose choice can change a carbon-bearing precursor's growth hundreds of times, and decide whether there is any. A full layer can jam, since a step's products need their whole size in it, which can give a false lack of growth. Growth can be very sensitive to those sizes: making one residue 7% smaller cut one cycle's a hundredfold, and giving fragments that differ only in H their own sizes, in place of one, moved some onsets by over 200 K, in several functionals alike. Growth counts as the film's where it's near its composition, the precursor doesn't go on depositing with its residues, and no one foreign solid stays favoured, with over one atom a nm² of its foreign elements on the face, through all the doses (in unlimited growth, the precursor's) of the last cycle, or of most of the last ones where they swing. One usually is after some dose, so a real film may be impure. Growth doesn't count as self-limited where a longer dose of the precursor, or of a co-reactant with Al or Zn, was found to raise the deposit steeply, to several layers. All four functionals put every checked deposition from a halide, a carbonyl or RuO4 too far uphill, by about half of its enthalpy's mean size, so a lack of growth, or etching, may be false even where they agree. This model missed our pass mark against published processes (70% of each outcome right, and temperatures within 50 K, better than guessing their median and 75% in order). So did an earlier version, whose cases guided its changes. It ran at its own doses, on flat faces, and is fitted to no case, but wasn't built blind to any. Growth counted, self-limited or not, at any temperature that the paper tried, unless one foreign solid stayed favoured. The figures are rev-vdW-DF2's. Its new cases are too few for a pass. Of 6 processes that grew the metal, it grew it in 3, but all of those are just old cases with one more dose. In 6 that grew an oxide or a nitride, it grew no metal, but nothing else either. For 7 precursors, its temperatures of decomposition were a mean 219 K from the published ones (42% of the absolute temperature; +162 K with its sign), or 120 K (23%; +40 K) if their carbon can become graphite, against 85 K for guessing their median. Many of the published ones are only upper bounds, and one is disputed. On the old cases, which are no test of the changes, it grew the metal in 19 of the 24 that did (RPBE in 4, and rev-vdW-DF2 in 2 if every adsorbate crowds every other), and wrongly in 3 of the 11 that didn't. It was off by 78 K (16%; +58 K) in 18 lowest reported temperatures of growth, against 47 K for guessing, and by 267 K (50%; +255 K) in 8 of decomposition, or 126 K (24%; +37 K) with graphite, against 86 K. Temperatures outside 50 to 650 °C count as those ends, and without graphite 9 of the 15 precursors didn't decompose below 650 °C. Most of the processes that grew the metal burn the ligands of Ru, Rh or Ir, and none confirms the model's growth from a chloride, or of a silicide or an aluminide. The model also missed our pass mark on published processes for Co, Cu, Ni, Pt, W and four nitrides, with no silicide or aluminide among them. They were listed beforehand, but the model was then changed after runs on closely related cycles, and a few weren't calculated. In rev-vdW-DF2 it grew the metal in 13 of 15 that did (7 if every adsorbate crowds every other, and 4 in RPBE), though two of those were only a Cu precursor's own decomposition. The count stayed at 13 until more of nitrogen's steps were added, which made it 14, but that came after these results had been seen, so the gain is no test. It grew the metal in just 2 of 12 more that had been set aside as poorer tests. It grew a conducting nitride in 2 of 10 that did, and only from 450 °C. Of 28 that gave an oxide, another nitride or nothing, it wrongly grew the conductor in 11 (4 with that crowding), and nothing in 14. With O₂ or O₃ as the only co-reactant, all 12 processes of Co, Cu, Ni and W really gave oxides, but it gave the metal in 7. It was off by a mean 122 K (23% of the absolute temperature; +89 K with its sign) in 11 lowest reported temperatures of growth, most of all on the nitrides, against 79 K for guessing their median. In 11 temperatures of decomposition, many only bounds and none on Cu or Ni, it was off by 264 K (51%; +264 K), or 135 K (26%; +84 K) with graphite, against 66 K. Those figures count as 650 °C the 2 that didn't grow below that, and the 7 that didn't decompose (1 with graphite)."], "members": [{"member": "CoSi(100)", "note": "No temperature can be given in r²SCAN+rVV10 and RPBE. With shared crowding, 748 K. Any metal from the precursor by itself grows at this compound face's rates, though it would soon cover the face, so such growth may be false. The precursor's carbon has no sink in the model's main runs, so any that stays shuts the face, and limits the growth by assumption. A lack of deposition by the precursor alone, or a window's upper end, is therefore no sign that it's stable. In the other limit, if its carbon can also become graphite with no barrier, which may be too easy, the precursor alone first goes on depositing at 425 °C in rev-vdW-DF2. Only bare C atoms and chains become graphite, so any other fragments can jam the face, and delay that by over 100 K.", "rev-vdW-DF2": 848.0, "optB88-vdW": 748.0}, {"member": "CoSi₂(110)", "note": "No temperature can be given in rev-vdW-DF2, r²SCAN+rVV10, optB88-vdW and RPBE. As the precursor lands, a ligand already lets go of much of its hold on the metal, so its binding includes that, and its first barriers aren't those of the whole molecule. Whether a search finds such a form is partly chance, and can make similar precursors' binding differ by over 2 eV. The precursor's carbon has no sink in the model's main runs, so any that stays shuts the face, and limits the growth by assumption. A lack of deposition by the precursor alone, or a window's upper end, is therefore no sign that it's stable. In the other limit, if its carbon can also become graphite with no barrier, which may be too easy, the precursor alone first goes on depositing at 450 °C in rev-vdW-DF2. Only bare C atoms and chains become graphite, so any other fragments can jam the face, and delay that by over 100 K."}, {"member": "CoSi₂(111)", "note": "No temperature can be given in RPBE. With shared crowding, 723 K. Any metal from the precursor by itself grows at this compound face's rates, though it would soon cover the face, so such growth may be false. The precursor's carbon has no sink in the model's main runs, so any that stays shuts the face, and limits the growth by assumption. A lack of deposition by the precursor alone, or a window's upper end, is therefore no sign that it's stable. In the other limit, if its carbon can also become graphite with no barrier, which may be too easy, the precursor alone first goes on depositing at 375 °C in rev-vdW-DF2. Only bare C atoms and chains become graphite, so any other fragments can jam the face, and delay that by over 100 K.", "rev-vdW-DF2": 823.0, "r²SCAN+rVV10": 798.0, "optB88-vdW": 848.0}], "agreement": {"margin": 25.0, "all methods": {"on_each_member's_sign": {"agree": 2, "disagree": 0}, "on_each_pair's_order": {"agree": 0, "disagree": 0, "too_close_to_tell": 1}}, "optB88-vdW against rev-vdW-DF2": {"on_each_member's_sign": {"agree": 2, "disagree": 0}, "on_each_pair's_order": {"agree": 0, "disagree": 0, "too_close_to_tell": 1}, "mean_difference": -37.5, "mean_absolute_difference_as_percent_of_the_mean_size": 7.5, "mean_absolute_difference_in_changes_between_members_as_percent_of_their_mean_size": null}}}, {"quantity": "the lowest temperature at which one dose of the precursor by itself leaves a C atom a nm² in broken ligands, in K", "methods_and_checks": ["Our own mean-field simulations of thermal ALD on one face of the film, every 25 °C from 50 to 650 °C, with rate constants from plane-wave DFT: rev-vdW-DF2's structures and vibrations, and each functional's single points. Doses are 10 Pa of the precursor for 2 s and 100 Pa of each co-reactant for 10 s. optB88-vdW is close kin to rev-vdW-DF2, and RPBE has no dispersion, which can give a molecule a false barrier to landing. The model has only the film's own surface and buries free carbon only where a quantity says so, so it can miss the decomposition that ends a real window. It assumes that by-products never return, so that an uphill cycle can run, that a dose of Si or B limits itself, and that just one layer of a compound film can react in a cycle, and mixes freely. It also assumes that H and a co-reactant's own species don't crowd the precursor's, though in DFT's layers they do. Many windows rest on that, so a note gives rev-vdW-DF2's value with shared crowding where it differs. Each cycle has its own list of steps, whose choice can change a carbon-bearing precursor's growth hundreds of times, and decide whether there is any. A full layer can jam, since a step's products need their whole size in it, which can give a false lack of growth. Growth can be very sensitive to those sizes: making one residue 7% smaller cut one cycle's a hundredfold, and giving fragments that differ only in H their own sizes, in place of one, moved some onsets by over 200 K, in several functionals alike. Growth counts as the film's where it's near its composition, the precursor doesn't go on depositing with its residues, and no one foreign solid stays favoured, with over one atom a nm² of its foreign elements on the face, through all the doses (in unlimited growth, the precursor's) of the last cycle, or of most of the last ones where they swing. One usually is after some dose, so a real film may be impure. Growth doesn't count as self-limited where a longer dose of the precursor, or of a co-reactant with Al or Zn, was found to raise the deposit steeply, to several layers. All four functionals put every checked deposition from a halide, a carbonyl or RuO4 too far uphill, by about half of its enthalpy's mean size, so a lack of growth, or etching, may be false even where they agree. This model missed our pass mark against published processes (70% of each outcome right, and temperatures within 50 K, better than guessing their median and 75% in order). So did an earlier version, whose cases guided its changes. It ran at its own doses, on flat faces, and is fitted to no case, but wasn't built blind to any. Growth counted, self-limited or not, at any temperature that the paper tried, unless one foreign solid stayed favoured. The figures are rev-vdW-DF2's. Its new cases are too few for a pass. Of 6 processes that grew the metal, it grew it in 3, but all of those are just old cases with one more dose. In 6 that grew an oxide or a nitride, it grew no metal, but nothing else either. For 7 precursors, its temperatures of decomposition were a mean 219 K from the published ones (42% of the absolute temperature; +162 K with its sign), or 120 K (23%; +40 K) if their carbon can become graphite, against 85 K for guessing their median. Many of the published ones are only upper bounds, and one is disputed. On the old cases, which are no test of the changes, it grew the metal in 19 of the 24 that did (RPBE in 4, and rev-vdW-DF2 in 2 if every adsorbate crowds every other), and wrongly in 3 of the 11 that didn't. It was off by 78 K (16%; +58 K) in 18 lowest reported temperatures of growth, against 47 K for guessing, and by 267 K (50%; +255 K) in 8 of decomposition, or 126 K (24%; +37 K) with graphite, against 86 K. Temperatures outside 50 to 650 °C count as those ends, and without graphite 9 of the 15 precursors didn't decompose below 650 °C. Most of the processes that grew the metal burn the ligands of Ru, Rh or Ir, and none confirms the model's growth from a chloride, or of a silicide or an aluminide. The model also missed our pass mark on published processes for Co, Cu, Ni, Pt, W and four nitrides, with no silicide or aluminide among them. They were listed beforehand, but the model was then changed after runs on closely related cycles, and a few weren't calculated. In rev-vdW-DF2 it grew the metal in 13 of 15 that did (7 if every adsorbate crowds every other, and 4 in RPBE), though two of those were only a Cu precursor's own decomposition. The count stayed at 13 until more of nitrogen's steps were added, which made it 14, but that came after these results had been seen, so the gain is no test. It grew the metal in just 2 of 12 more that had been set aside as poorer tests. It grew a conducting nitride in 2 of 10 that did, and only from 450 °C. Of 28 that gave an oxide, another nitride or nothing, it wrongly grew the conductor in 11 (4 with that crowding), and nothing in 14. With O₂ or O₃ as the only co-reactant, all 12 processes of Co, Cu, Ni and W really gave oxides, but it gave the metal in 7. It was off by a mean 122 K (23% of the absolute temperature; +89 K with its sign) in 11 lowest reported temperatures of growth, most of all on the nitrides, against 79 K for guessing their median. In 11 temperatures of decomposition, many only bounds and none on Cu or Ni, it was off by 264 K (51%; +264 K), or 135 K (26%; +84 K) with graphite, against 66 K. Those figures count as 650 °C the 2 that didn't grow below that, and the 7 that didn't decompose (1 with graphite)."], "members": [{"member": "CoSi(100)", "note": "Perhaps lower in rev-vdW-DF2, r²SCAN+rVV10, optB88-vdW and RPBE. Any metal from the precursor by itself grows at this compound face's rates, though it would soon cover the face, so such growth may be false. The precursor's carbon has no sink in the model's main runs, so any that stays shuts the face, and limits the growth by assumption. A lack of deposition by the precursor alone, or a window's upper end, is therefore no sign that it's stable. In the other limit, if its carbon can also become graphite with no barrier, which may be too easy, the precursor alone first goes on depositing at 425 °C in rev-vdW-DF2. Only bare C atoms and chains become graphite, so any other fragments can jam the face, and delay that by over 100 K.", "rev-vdW-DF2": 323.0, "r²SCAN+rVV10": 323.0, "optB88-vdW": 323.0, "RPBE": 323.0}, {"member": "CoSi₂(110)", "note": "Perhaps lower in rev-vdW-DF2, r²SCAN+rVV10, optB88-vdW and RPBE. As the precursor lands, a ligand already lets go of much of its hold on the metal, so its binding includes that, and its first barriers aren't those of the whole molecule. Whether a search finds such a form is partly chance, and can make similar precursors' binding differ by over 2 eV. The precursor's carbon has no sink in the model's main runs, so any that stays shuts the face, and limits the growth by assumption. A lack of deposition by the precursor alone, or a window's upper end, is therefore no sign that it's stable. In the other limit, if its carbon can also become graphite with no barrier, which may be too easy, the precursor alone first goes on depositing at 450 °C in rev-vdW-DF2. Only bare C atoms and chains become graphite, so any other fragments can jam the face, and delay that by over 100 K.", "rev-vdW-DF2": 323.0, "r²SCAN+rVV10": 323.0, "optB88-vdW": 323.0, "RPBE": 323.0}, {"member": "CoSi₂(111)", "note": "None up to 923 K in RPBE. Perhaps lower in rev-vdW-DF2, r²SCAN+rVV10 and optB88-vdW. Any metal from the precursor by itself grows at this compound face's rates, though it would soon cover the face, so such growth may be false. The precursor's carbon has no sink in the model's main runs, so any that stays shuts the face, and limits the growth by assumption. A lack of deposition by the precursor alone, or a window's upper end, is therefore no sign that it's stable. In the other limit, if its carbon can also become graphite with no barrier, which may be too easy, the precursor alone first goes on depositing at 375 °C in rev-vdW-DF2. Only bare C atoms and chains become graphite, so any other fragments can jam the face, and delay that by over 100 K.", "rev-vdW-DF2": 323.0, "r²SCAN+rVV10": 323.0, "optB88-vdW": 323.0}], "agreement": {"margin": 25.0, "all methods but RPBE": {"on_each_member's_sign": {"agree": 3, "disagree": 0}, "on_each_pair's_order": {"agree": 0, "disagree": 0, "too_close_to_tell": 3}}, "all methods": {"on_each_member's_sign": {"agree": 3, "disagree": 0}, "on_each_pair's_order": {"agree": 0, "disagree": 0, "too_close_to_tell": 3}}, "r²SCAN+rVV10 against rev-vdW-DF2": {"on_each_member's_sign": {"agree": 3, "disagree": 0}, "on_each_pair's_order": {"agree": 0, "disagree": 0, "too_close_to_tell": 3}, "mean_difference": 0.0, "mean_absolute_difference_as_percent_of_the_mean_size": 0.0, "mean_absolute_difference_in_changes_between_members_as_percent_of_their_mean_size": null}, "optB88-vdW against rev-vdW-DF2": {"on_each_member's_sign": {"agree": 3, "disagree": 0}, "on_each_pair's_order": {"agree": 0, "disagree": 0, "too_close_to_tell": 3}, "mean_difference": 0.0, "mean_absolute_difference_as_percent_of_the_mean_size": 0.0, "mean_absolute_difference_in_changes_between_members_as_percent_of_their_mean_size": null}, "RPBE against rev-vdW-DF2": {"on_each_member's_sign": {"agree": 2, "disagree": 0}, "on_each_pair's_order": {"agree": 0, "disagree": 0, "too_close_to_tell": 1}, "mean_difference": 0.0, "mean_absolute_difference_as_percent_of_the_mean_size": 0.0, "mean_absolute_difference_in_changes_between_members_as_percent_of_their_mean_size": null}}}, {"quantity": "the lowest temperature at which the precursor by itself goes on depositing if its carbon can also become graphite with no barrier, in K", "methods_and_checks": ["Our own mean-field simulations of thermal ALD on one face of the film, every 25 °C from 50 to 650 °C, with rate constants from plane-wave DFT: rev-vdW-DF2's structures and vibrations, and each functional's single points. Doses are 10 Pa of the precursor for 2 s and 100 Pa of each co-reactant for 10 s. optB88-vdW is close kin to rev-vdW-DF2, and RPBE has no dispersion, which can give a molecule a false barrier to landing. The model has only the film's own surface and buries free carbon only where a quantity says so, so it can miss the decomposition that ends a real window. It assumes that by-products never return, so that an uphill cycle can run, that a dose of Si or B limits itself, and that just one layer of a compound film can react in a cycle, and mixes freely. It also assumes that H and a co-reactant's own species don't crowd the precursor's, though in DFT's layers they do. Many windows rest on that, so a note gives rev-vdW-DF2's value with shared crowding where it differs. Each cycle has its own list of steps, whose choice can change a carbon-bearing precursor's growth hundreds of times, and decide whether there is any. A full layer can jam, since a step's products need their whole size in it, which can give a false lack of growth. Growth can be very sensitive to those sizes: making one residue 7% smaller cut one cycle's a hundredfold, and giving fragments that differ only in H their own sizes, in place of one, moved some onsets by over 200 K, in several functionals alike. Growth counts as the film's where it's near its composition, the precursor doesn't go on depositing with its residues, and no one foreign solid stays favoured, with over one atom a nm² of its foreign elements on the face, through all the doses (in unlimited growth, the precursor's) of the last cycle, or of most of the last ones where they swing. One usually is after some dose, so a real film may be impure. Growth doesn't count as self-limited where a longer dose of the precursor, or of a co-reactant with Al or Zn, was found to raise the deposit steeply, to several layers. All four functionals put every checked deposition from a halide, a carbonyl or RuO4 too far uphill, by about half of its enthalpy's mean size, so a lack of growth, or etching, may be false even where they agree. This model missed our pass mark against published processes (70% of each outcome right, and temperatures within 50 K, better than guessing their median and 75% in order). So did an earlier version, whose cases guided its changes. It ran at its own doses, on flat faces, and is fitted to no case, but wasn't built blind to any. Growth counted, self-limited or not, at any temperature that the paper tried, unless one foreign solid stayed favoured. The figures are rev-vdW-DF2's. Its new cases are too few for a pass. Of 6 processes that grew the metal, it grew it in 3, but all of those are just old cases with one more dose. In 6 that grew an oxide or a nitride, it grew no metal, but nothing else either. For 7 precursors, its temperatures of decomposition were a mean 219 K from the published ones (42% of the absolute temperature; +162 K with its sign), or 120 K (23%; +40 K) if their carbon can become graphite, against 85 K for guessing their median. Many of the published ones are only upper bounds, and one is disputed. On the old cases, which are no test of the changes, it grew the metal in 19 of the 24 that did (RPBE in 4, and rev-vdW-DF2 in 2 if every adsorbate crowds every other), and wrongly in 3 of the 11 that didn't. It was off by 78 K (16%; +58 K) in 18 lowest reported temperatures of growth, against 47 K for guessing, and by 267 K (50%; +255 K) in 8 of decomposition, or 126 K (24%; +37 K) with graphite, against 86 K. Temperatures outside 50 to 650 °C count as those ends, and without graphite 9 of the 15 precursors didn't decompose below 650 °C. Most of the processes that grew the metal burn the ligands of Ru, Rh or Ir, and none confirms the model's growth from a chloride, or of a silicide or an aluminide. The model also missed our pass mark on published processes for Co, Cu, Ni, Pt, W and four nitrides, with no silicide or aluminide among them. They were listed beforehand, but the model was then changed after runs on closely related cycles, and a few weren't calculated. In rev-vdW-DF2 it grew the metal in 13 of 15 that did (7 if every adsorbate crowds every other, and 4 in RPBE), though two of those were only a Cu precursor's own decomposition. The count stayed at 13 until more of nitrogen's steps were added, which made it 14, but that came after these results had been seen, so the gain is no test. It grew the metal in just 2 of 12 more that had been set aside as poorer tests. It grew a conducting nitride in 2 of 10 that did, and only from 450 °C. Of 28 that gave an oxide, another nitride or nothing, it wrongly grew the conductor in 11 (4 with that crowding), and nothing in 14. With O₂ or O₃ as the only co-reactant, all 12 processes of Co, Cu, Ni and W really gave oxides, but it gave the metal in 7. It was off by a mean 122 K (23% of the absolute temperature; +89 K with its sign) in 11 lowest reported temperatures of growth, most of all on the nitrides, against 79 K for guessing their median. In 11 temperatures of decomposition, many only bounds and none on Cu or Ni, it was off by 264 K (51%; +264 K), or 135 K (26%; +84 K) with graphite, against 66 K. Those figures count as 650 °C the 2 that didn't grow below that, and the 7 that didn't decompose (1 with graphite)."], "members": [{"member": "CoSi(100)", "note": "Any metal from the precursor by itself grows at this compound face's rates, though it would soon cover the face, so such growth may be false. The precursor's carbon has no sink in the model's main runs, so any that stays shuts the face, and limits the growth by assumption. A lack of deposition by the precursor alone, or a window's upper end, is therefore no sign that it's stable. In the other limit, if its carbon can also become graphite with no barrier, which may be too easy, the precursor alone first goes on depositing at 425 °C in rev-vdW-DF2. Only bare C atoms and chains become graphite, so any other fragments can jam the face, and delay that by over 100 K.", "rev-vdW-DF2": 698.0, "r²SCAN+rVV10": 723.0, "optB88-vdW": 673.0, "RPBE": 598.0}, {"member": "CoSi₂(110)", "note": "With shared crowding, 748 K. As the precursor lands, a ligand already lets go of much of its hold on the metal, so its binding includes that, and its first barriers aren't those of the whole molecule. Whether a search finds such a form is partly chance, and can make similar precursors' binding differ by over 2 eV. The precursor's carbon has no sink in the model's main runs, so any that stays shuts the face, and limits the growth by assumption. A lack of deposition by the precursor alone, or a window's upper end, is therefore no sign that it's stable. In the other limit, if its carbon can also become graphite with no barrier, which may be too easy, the precursor alone first goes on depositing at 450 °C in rev-vdW-DF2. Only bare C atoms and chains become graphite, so any other fragments can jam the face, and delay that by over 100 K.", "rev-vdW-DF2": 723.0, "r²SCAN+rVV10": 748.0, "optB88-vdW": 748.0, "RPBE": 898.0}, {"member": "CoSi₂(111)", "note": "No temperature can be given in RPBE. With shared crowding, 673 K. Any metal from the precursor by itself grows at this compound face's rates, though it would soon cover the face, so such growth may be false. The precursor's carbon has no sink in the model's main runs, so any that stays shuts the face, and limits the growth by assumption. A lack of deposition by the precursor alone, or a window's upper end, is therefore no sign that it's stable. In the other limit, if its carbon can also become graphite with no barrier, which may be too easy, the precursor alone first goes on depositing at 375 °C in rev-vdW-DF2. Only bare C atoms and chains become graphite, so any other fragments can jam the face, and delay that by over 100 K.", "rev-vdW-DF2": 648.0, "r²SCAN+rVV10": 623.0, "optB88-vdW": 623.0}], "agreement": {"margin": 25.0, "all methods but RPBE": {"on_each_member's_sign": {"agree": 3, "disagree": 0}, "on_each_pair's_order": {"agree": 2, "disagree": 0, "too_close_to_tell": 1}}, "all methods": {"on_each_member's_sign": {"agree": 3, "disagree": 0}, "on_each_pair's_order": {"agree": 2, "disagree": 0, "too_close_to_tell": 1}}, "r²SCAN+rVV10 against rev-vdW-DF2": {"on_each_member's_sign": {"agree": 3, "disagree": 0}, "on_each_pair's_order": {"agree": 2, "disagree": 0, "too_close_to_tell": 1}, "mean_difference": 8.33, "mean_absolute_difference_as_percent_of_the_mean_size": 3.6, "mean_absolute_difference_in_changes_between_members_as_percent_of_their_mean_size": 66.7}, "optB88-vdW against rev-vdW-DF2": {"on_each_member's_sign": {"agree": 3, "disagree": 0}, "on_each_pair's_order": {"agree": 2, "disagree": 0, "too_close_to_tell": 1}, "mean_difference": -8.33, "mean_absolute_difference_as_percent_of_the_mean_size": 3.6, "mean_absolute_difference_in_changes_between_members_as_percent_of_their_mean_size": 66.7}, "RPBE against rev-vdW-DF2": {"on_each_member's_sign": {"agree": 2, "disagree": 0}, "on_each_pair's_order": {"agree": 0, "disagree": 0, "too_close_to_tell": 1}, "mean_difference": 37.5, "mean_absolute_difference_as_percent_of_the_mean_size": 19.4, "mean_absolute_difference_in_changes_between_members_as_percent_of_their_mean_size": null}}}, {"quantity": "the width of the film's window of self-limited growth up to 400 °C, in K (25 for each temperature in it)", "methods_and_checks": ["Our own mean-field simulations of thermal ALD on one face of the film, every 25 °C from 50 to 650 °C, with rate constants from plane-wave DFT: rev-vdW-DF2's structures and vibrations, and each functional's single points. Doses are 10 Pa of the precursor for 2 s and 100 Pa of each co-reactant for 10 s. optB88-vdW is close kin to rev-vdW-DF2, and RPBE has no dispersion, which can give a molecule a false barrier to landing. The model has only the film's own surface and buries free carbon only where a quantity says so, so it can miss the decomposition that ends a real window. It assumes that by-products never return, so that an uphill cycle can run, that a dose of Si or B limits itself, and that just one layer of a compound film can react in a cycle, and mixes freely. It also assumes that H and a co-reactant's own species don't crowd the precursor's, though in DFT's layers they do. Many windows rest on that, so a note gives rev-vdW-DF2's value with shared crowding where it differs. Each cycle has its own list of steps, whose choice can change a carbon-bearing precursor's growth hundreds of times, and decide whether there is any. A full layer can jam, since a step's products need their whole size in it, which can give a false lack of growth. Growth can be very sensitive to those sizes: making one residue 7% smaller cut one cycle's a hundredfold, and giving fragments that differ only in H their own sizes, in place of one, moved some onsets by over 200 K, in several functionals alike. Growth counts as the film's where it's near its composition, the precursor doesn't go on depositing with its residues, and no one foreign solid stays favoured, with over one atom a nm² of its foreign elements on the face, through all the doses (in unlimited growth, the precursor's) of the last cycle, or of most of the last ones where they swing. One usually is after some dose, so a real film may be impure. Growth doesn't count as self-limited where a longer dose of the precursor, or of a co-reactant with Al or Zn, was found to raise the deposit steeply, to several layers. All four functionals put every checked deposition from a halide, a carbonyl or RuO4 too far uphill, by about half of its enthalpy's mean size, so a lack of growth, or etching, may be false even where they agree. This model missed our pass mark against published processes (70% of each outcome right, and temperatures within 50 K, better than guessing their median and 75% in order). So did an earlier version, whose cases guided its changes. It ran at its own doses, on flat faces, and is fitted to no case, but wasn't built blind to any. Growth counted, self-limited or not, at any temperature that the paper tried, unless one foreign solid stayed favoured. The figures are rev-vdW-DF2's. Its new cases are too few for a pass. Of 6 processes that grew the metal, it grew it in 3, but all of those are just old cases with one more dose. In 6 that grew an oxide or a nitride, it grew no metal, but nothing else either. For 7 precursors, its temperatures of decomposition were a mean 219 K from the published ones (42% of the absolute temperature; +162 K with its sign), or 120 K (23%; +40 K) if their carbon can become graphite, against 85 K for guessing their median. Many of the published ones are only upper bounds, and one is disputed. On the old cases, which are no test of the changes, it grew the metal in 19 of the 24 that did (RPBE in 4, and rev-vdW-DF2 in 2 if every adsorbate crowds every other), and wrongly in 3 of the 11 that didn't. It was off by 78 K (16%; +58 K) in 18 lowest reported temperatures of growth, against 47 K for guessing, and by 267 K (50%; +255 K) in 8 of decomposition, or 126 K (24%; +37 K) with graphite, against 86 K. Temperatures outside 50 to 650 °C count as those ends, and without graphite 9 of the 15 precursors didn't decompose below 650 °C. Most of the processes that grew the metal burn the ligands of Ru, Rh or Ir, and none confirms the model's growth from a chloride, or of a silicide or an aluminide. The model also missed our pass mark on published processes for Co, Cu, Ni, Pt, W and four nitrides, with no silicide or aluminide among them. They were listed beforehand, but the model was then changed after runs on closely related cycles, and a few weren't calculated. In rev-vdW-DF2 it grew the metal in 13 of 15 that did (7 if every adsorbate crowds every other, and 4 in RPBE), though two of those were only a Cu precursor's own decomposition. The count stayed at 13 until more of nitrogen's steps were added, which made it 14, but that came after these results had been seen, so the gain is no test. It grew the metal in just 2 of 12 more that had been set aside as poorer tests. It grew a conducting nitride in 2 of 10 that did, and only from 450 °C. Of 28 that gave an oxide, another nitride or nothing, it wrongly grew the conductor in 11 (4 with that crowding), and nothing in 14. With O₂ or O₃ as the only co-reactant, all 12 processes of Co, Cu, Ni and W really gave oxides, but it gave the metal in 7. It was off by a mean 122 K (23% of the absolute temperature; +89 K with its sign) in 11 lowest reported temperatures of growth, most of all on the nitrides, against 79 K for guessing their median. In 11 temperatures of decomposition, many only bounds and none on Cu or Ni, it was off by 264 K (51%; +264 K), or 135 K (26%; +84 K) with graphite, against 66 K. Those figures count as 650 °C the 2 that didn't grow below that, and the 7 that didn't decompose (1 with graphite)."], "members": [{"member": "CoSi(100)", "note": "Any metal from the precursor by itself grows at this compound face's rates, though it would soon cover the face, so such growth may be false. The precursor's carbon has no sink in the model's main runs, so any that stays shuts the face, and limits the growth by assumption. A lack of deposition by the precursor alone, or a window's upper end, is therefore no sign that it's stable. In the other limit, if its carbon can also become graphite with no barrier, which may be too easy, the precursor alone first goes on depositing at 425 °C in rev-vdW-DF2. Only bare C atoms and chains become graphite, so any other fragments can jam the face, and delay that by over 100 K.", "rev-vdW-DF2": 0.0, "r²SCAN+rVV10": 0.0, "optB88-vdW": 0.0, "RPBE": 0.0}, {"member": "CoSi₂(110)", "note": "As the precursor lands, a ligand already lets go of much of its hold on the metal, so its binding includes that, and its first barriers aren't those of the whole molecule. Whether a search finds such a form is partly chance, and can make similar precursors' binding differ by over 2 eV. The precursor's carbon has no sink in the model's main runs, so any that stays shuts the face, and limits the growth by assumption. A lack of deposition by the precursor alone, or a window's upper end, is therefore no sign that it's stable. In the other limit, if its carbon can also become graphite with no barrier, which may be too easy, the precursor alone first goes on depositing at 450 °C in rev-vdW-DF2. Only bare C atoms and chains become graphite, so any other fragments can jam the face, and delay that by over 100 K.", "rev-vdW-DF2": 0.0, "r²SCAN+rVV10": 0.0, "optB88-vdW": 0.0, "RPBE": 0.0}, {"member": "CoSi₂(111)", "note": "Any metal from the precursor by itself grows at this compound face's rates, though it would soon cover the face, so such growth may be false. The precursor's carbon has no sink in the model's main runs, so any that stays shuts the face, and limits the growth by assumption. A lack of deposition by the precursor alone, or a window's upper end, is therefore no sign that it's stable. In the other limit, if its carbon can also become graphite with no barrier, which may be too easy, the precursor alone first goes on depositing at 375 °C in rev-vdW-DF2. Only bare C atoms and chains become graphite, so any other fragments can jam the face, and delay that by over 100 K.", "rev-vdW-DF2": 0.0, "r²SCAN+rVV10": 0.0, "optB88-vdW": 0.0, "RPBE": 0.0}], "agreement": {"margin": 25.0, "all methods but RPBE": {"on_each_member's_sign": {"agree": 0, "disagree": 0, "too_close_to_tell": 3}, "on_each_pair's_order": {"agree": 0, "disagree": 0, "too_close_to_tell": 3}}, "all methods": {"on_each_member's_sign": {"agree": 0, "disagree": 0, "too_close_to_tell": 3}, "on_each_pair's_order": {"agree": 0, "disagree": 0, "too_close_to_tell": 3}}, "r²SCAN+rVV10 against rev-vdW-DF2": {"on_each_member's_sign": {"agree": 0, "disagree": 0, "too_close_to_tell": 3}, "on_each_pair's_order": {"agree": 0, "disagree": 0, "too_close_to_tell": 3}, "mean_difference": 0.0, "mean_absolute_difference_as_percent_of_the_mean_size": null, "mean_absolute_difference_in_changes_between_members_as_percent_of_their_mean_size": null}, "optB88-vdW against rev-vdW-DF2": {"on_each_member's_sign": {"agree": 0, "disagree": 0, "too_close_to_tell": 3}, "on_each_pair's_order": {"agree": 0, "disagree": 0, "too_close_to_tell": 3}, "mean_difference": 0.0, "mean_absolute_difference_as_percent_of_the_mean_size": null, "mean_absolute_difference_in_changes_between_members_as_percent_of_their_mean_size": null}, "RPBE against rev-vdW-DF2": {"on_each_member's_sign": {"agree": 0, "disagree": 0, "too_close_to_tell": 3}, "on_each_pair's_order": {"agree": 0, "disagree": 0, "too_close_to_tell": 3}, "mean_difference": 0.0, "mean_absolute_difference_as_percent_of_the_mean_size": null, "mean_absolute_difference_in_changes_between_members_as_percent_of_their_mean_size": null}}}]}